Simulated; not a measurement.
{"material": "amorphous Si₇₀Al₃₀ oxynitride with 17% N", "family": "silicate, aluminate and oxynitride glasses", "design": {"Al": 30, "Mg": 0, "Sr": 0, "La": 0, "Y": 0, "Sc": 0, "Ta": 0, "Ti": 0, "nitrogen": 17}, "nominal_atomic_percent": {"Si": 25.88, "Al": 11.09, "O": 52.32, "N": 10.72}, "method": "One small cell of this glass, which a learned potential quenched from the melt. r²SCAN in the DFT code relaxed the atoms without spin, in a cell whose volume the potential had set, and HSE06 was run on the result. A gap lies between a cell's highest filled and lowest empty levels at Γ, so tail and defect states count. The formation energy is from the elements' crystals and O₂ and N₂ molecules, with no correction. The quench is many orders of magnitude faster than any real melt's, and the glass has no hydrogen or pores, so a deposited film may be denser or lighter. This composition may crystallise, unmix or lose nitrogen when it is really melted.", "check_against_measurements": "None of these values has been checked against measurements.", "atoms_in_the_cell": {"Al": 8, "N": 8, "O": 42, "Si": 21}, "shows_crystalline_order": false, "formation_energy_ev_per_atom": -2.612, "r2scan_gap_ev": 3.194, "hse06_gap_ev": 4.185, "relaxation": {"converged": true, "steps": 8, "energy_change_ev": -0.077, "largest_force_left_ev_per_angstrom": 0.02}, "structure_from_the_learned_potential": {"cubic_cell_side_angstrom": 10.175, "positions_angstrom": {"Al": [[9.12, 5.448, 8.256], [7.282, 0.586, 3.085], [3.239, 2.704, 4.998], [7.739, 0.67, 0.405], [0.818, 4.561, 6.896], [6.823, 6.458, 9.496], [8.666, 4.412, 2.828], [9.932, 6.248, 4.896]], "N": [[8.435, 5.377, 4.363], [0.393, 7.452, 3.446], [6.424, 10.131, 6.328], [9.023, 0.98, 6.849], [3.765, 1.361, 6.17], [1.917, 6.154, 0.933], [7.216, 2.635, 7.123], [3.155, 3.424, 0.844]], "O": [[4.179, 9.316, 7.677], [1.136, 1.618, 1.596], [3.145, 4.999, 8.928], [4.398, 8.835, 2.58], [1.419, 0.505, 7.34], [2.314, 9.265, 4.181], [3.006, 2.192, 3.38], [4.748, 9.034, 0.001], [8.528, 6.931, 9.108], [3.795, 4.337, 5.118], [2.839, 7.543, 8.916], [7.366, 1.622, 4.471], [7.132, 9.192, 3.786], [1.439, 5.52, 5.432], [6.235, 4.964, 6.217], [0.102, 0.249, 3.611], [6.942, 7.376, 5.7], [1.808, 3.032, 6.379], [7.012, 4.174, 2.161], [8.348, 1.86, 9.499], [7.341, 4.941, 8.578], [9.631, 2.958, 3.148], [3.609, 0.808, 1.233], [2.885, 2.253, 8.681], [4.51, 5.449, 1.743], [9.628, 5.473, 1.792], [5.965, 6.059, 3.707], [6.215, 0.459, 1.56], [5.505, 7.135, 8.617], [8.61, 0.959, 1.928], [0.154, 8.925, 5.717], [6.681, 6.514, 1.025], [7.99, 9.254, 10.04], [9.994, 8.964, 8.345], [4.742, 8.98, 5.112], [5.142, 3.592, 8.59], [9.694, 3.607, 7.938], [9.565, 5.773, 6.601], [2.281, 4.866, 3.095], [0.007, 7.945, 0.702], [0.814, 5.645, 8.537], [3.443, 6.903, 4.32]], "Si": [[3.654, 8.437, 3.95], [0.42, 6.748, 1.792], [6.094, 5.519, 2.159], [4.709, 10.174, 6.444], [9.225, 8.337, 9.622], [3.661, 3.526, 9.342], [6.368, 4.032, 7.552], [10.04, 1.523, 2.604], [2.719, 2.037, 1.8], [6.955, 5.841, 4.998], [2.442, 1.722, 7.224], [2.812, 5.433, 4.513], [0.692, 8.993, 4.142], [6.511, 8.821, 5.198], [2.977, 4.975, 1.626], [0.018, 9.914, 7.037], [2.111, 6.171, 9.404], [4.336, 8.2, 8.852], [7.475, 1.308, 6.061], [8.685, 2.286, 7.981], [4.731, 9.863, 1.352]]}}, "structure_relaxed_by_dft": {"cubic_cell_side_angstrom": 10.175, "positions_angstrom": {"Al": [[9.123, 5.459, 8.264], [7.317, 0.552, 3.108], [3.24, 2.696, 4.981], [7.763, 0.673, 0.419], [0.795, 4.546, 6.868], [6.808, 6.475, 9.489], [8.657, 4.426, 2.802], [9.911, 6.25, 4.892]], "N": [[8.432, 5.387, 4.336], [0.382, 7.471, 3.449], [6.422, 10.136, 6.305], [9.023, 0.975, 6.889], [3.773, 1.367, 6.178], [1.91, 6.163, 0.934], [7.221, 2.634, 7.129], [3.164, 3.418, 0.838]], "O": [[4.185, 9.373, 7.732], [1.153, 1.598, 1.583], [3.185, 5.033, 8.967], [4.398, 8.876, 2.629], [1.431, 0.496, 7.341], [2.317, 9.283, 4.233], [3.011, 2.16, 3.37], [4.759, 8.991, 0.045], [8.528, 6.935, 9.113], [3.776, 4.333, 5.098], [2.831, 7.564, 8.921], [7.429, 1.604, 4.477], [7.111, 9.16, 3.795], [1.415, 5.492, 5.396], [6.226, 4.935, 6.192], [0.135, 0.285, 3.639], [6.964, 7.356, 5.72], [1.799, 3.014, 6.359], [7.006, 4.194, 2.159], [8.344, 1.878, 9.52], [7.336, 4.948, 8.567], [9.649, 2.972, 3.102], [3.636, 0.811, 1.213], [2.855, 2.292, 8.667], [4.498, 5.443, 1.746], [9.607, 5.507, 1.767], [5.96, 6.075, 3.702], [6.24, 0.443, 1.576], [5.495, 7.151, 8.59], [8.639, 0.915, 1.94], [0.126, 8.938, 5.72], [6.655, 6.521, 1.013], [7.995, 9.27, 10.009], [10.013, 8.945, 8.343], [4.725, 8.918, 5.175], [5.13, 3.584, 8.559], [9.695, 3.604, 7.946], [9.568, 5.77, 6.608], [2.253, 4.819, 3.069], [0.01, 7.963, 0.696], [0.835, 5.65, 8.531], [3.394, 6.888, 4.254]], "Si": [[3.642, 8.434, 3.978], [0.414, 6.767, 1.793], [6.08, 5.526, 2.151], [4.714, 0.0, 6.457], [9.226, 8.337, 9.621], [3.662, 3.538, 9.337], [6.363, 4.038, 7.544], [10.063, 1.53, 2.598], [2.728, 2.025, 1.786], [6.958, 5.83, 4.984], [2.439, 1.728, 7.218], [2.784, 5.41, 4.476], [0.693, 9.009, 4.154], [6.502, 8.792, 5.212], [2.968, 4.976, 1.619], [0.022, 9.913, 7.05], [2.116, 6.183, 9.408], [4.328, 8.208, 8.867], [7.494, 1.31, 6.069], [8.677, 2.292, 7.999], [4.747, 9.854, 1.375]]}}, "run_times": ["a learned potential's quench at 7 K/ps in LAMMPS, 4 melts to a run, 4 runs (398 to 403 atoms): 4,149 to 4,191 s each on 4 vCPUs (AMD EPYC).", "a learned potential's quench of 6 small cells in LAMMPS (81 atoms): 197 s on 4 vCPUs (AMD EPYC).", "r²SCAN relaxation, 6 runs (79 to 81 atoms): 24 to 99 s each on 16 vCPUs (Intel Xeon).", "r²SCAN single point, 6 runs (79 to 81 atoms): 8 to 15 s each on 16 vCPUs (Intel Xeon).", "HSE06 single point, 6 runs (79 to 81 atoms): 17 to 40 s each on 16 vCPUs (AMD EPYC, Intel Xeon)."]}